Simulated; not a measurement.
{"property": "segregation of a dopant, solute or vacancy to a planar fault", "host": "NiAl", "host_structure": "B2", "fault": "antiphase boundary on (1 1 0), with a shift of 1/2[1 -1 1]", "guest": "W on a site of Al", "series": ["Guests on sites of Al at the antiphase boundary on (1 1 0), with a shift of 1/2[1 -1 1] in B2 NiAl"], "definition": "A segregation energy is that of the cell with the guest at a site, less that with it at the reference, 11.2 Å from the fault's middle. A negative one means that the fault binds the guest. As the clean fault relaxed, its two sides moved 0.8 Å sideways from the ideal structure's.", "method": "r²SCAN, with plane waves and PAW, in a fixed periodic cell of 144 sites, in which the faults lie 24 Å apart and the guest 8.1 Å from its images. The learned potential PET-MAD, which knows no charge, relaxed 15 starts, with the guest or its neighbours pushed off each site. r²SCAN relaxed every atom, from each ideal site, keeping each start's symmetry. The plane waves faded out smoothly about a cutoff of 480 eV, with Gaussian smearing of 0.2 eV, and energies are taken to zero width. It was relaxed on 3×3×1 k-points, and its energy is on 9×8×2. The DFT code's search for lower electronic states ran on each final structure, on the coarser mesh, and included magnetic ones. PBEsol and RPBE repeated the main sites as single points on r²SCAN's structures, at 360 and 360 eV. The structures were scaled by 0.999 for PBEsol and 1.018 for RPBE, which brings the pure host to that functional's own volume. There is no spin–orbit coupling, and no vibration or temperature. Neighbours are listed out to 3.03 Å, or to 1.22 times the nearest one's distance if that is more.", "known_errors": "These segregation energies haven't been checked against measurements. Wider or longer cells, or denser k-meshes, moved the energies of ten substitutional solutes in nonmagnetic elemental metals by 0.005 eV (5%) on average, and at most by 0.02. Larger cells weren't tried in compounds. A search with three times the starts and no symmetry changed one of 13 cases drawn at random, none of them an interstitial, by over 0.01 eV. That was Ni in TiN, by 0.06, which can leave its site in several directions. A metal's expansion is an estimate, corrected by the finer mesh's stress and a guessed stiffness, and can differ by 0.05 Å from its relaxed structure's.", "segregation_energy_on_the_site_nearest_the_fault's_middle_eV": {"r2SCAN": -0.283, "PBEsol": -0.26, "RPBE": -0.244}, "agreement": "The methods agree on the sign. They span 0.039, or 15% of their mean size.", "sites": [{"height_ang": -1.08, "segregation_energy_eV": {"r2SCAN": -0.283, "PBEsol": -0.26, "RPBE": -0.244}, "r2SCAN": {"without_the_guest": {"neighbours_ang": "2 Ni at 2.449, 2 Ni at 2.477, 2 Ni at 2.484, 1 Ni at 2.497, 2 Al at 2.736, 2 Al at 2.827, 2 Al at 2.864", "bader_charge_e": 1.84}, "neighbours_ang": "3 Ni at 2.468, 2 Ni at 2.497, 2 Ni at 2.513, 2 Al at 2.683, 2 Al at 2.875, 1 Al at 2.887, 1 Al at 2.955", "move_off_the_site_ang": 0.12, "bader_charge_e": -0.02, "segregation_on_the_coarser_mesh_eV": -0.248}}, {"height_ang": -3.05, "segregation_energy_eV": {"r2SCAN": -0.158, "PBEsol": -0.149, "RPBE": -0.143}, "r2SCAN": {"without_the_guest": {"neighbours_ang": "2 Ni at 2.468, 6 Ni at 2.481, 2 Al at 2.827, 3 Al at 2.863, 1 Al at 2.890", "bader_charge_e": 1.96}, "neighbours_ang": "2 Ni at 2.458, 4 Ni at 2.485, 2 Ni at 2.490, 1 Al at 2.842, 1 Al at 2.857, 2 Al at 2.888, 1 Al at 2.893, 1 Al at 2.924", "move_off_the_site_ang": 0.03, "bader_charge_e": 0.41, "segregation_on_the_coarser_mesh_eV": -0.126}}, {"height_ang": -5.09, "segregation_energy_eV": {"r2SCAN": 0.019}, "r2SCAN": {"without_the_guest": {"neighbours_ang": "4 Ni at 2.478, 4 Ni at 2.482, 3 Al at 2.859, 2 Al at 2.864, 1 Al at 2.890", "bader_charge_e": 1.93}, "neighbours_ang": "3 Ni at 2.477, 5 Ni at 2.483, 3 Al at 2.882, 1 Al at 2.886, 1 Al at 2.894, 1 Al at 2.919", "move_off_the_site_ang": 0.01, "bader_charge_e": 0.4, "segregation_on_the_coarser_mesh_eV": 0.046}}, {"height_ang": -9.14, "segregation_energy_eV": {"r2SCAN": -0.015}, "r2SCAN": {"without_the_guest": {"neighbours_ang": "8 Ni at 2.479, 5 Al at 2.864, 1 Al at 2.869", "bader_charge_e": 1.94}, "neighbours_ang": "7 Ni at 2.479, 1 Ni at 2.482, 5 Al at 2.889, 1 Al at 2.893", "move_off_the_site_ang": 0.01, "bader_charge_e": 0.4, "segregation_on_the_coarser_mesh_eV": -0.001}}, {"height_ang": -11.16, "role": "the reference", "stands_at_eV": 0.0, "r2SCAN": {"without_the_guest": {"neighbours_ang": "8 Ni at 2.481, 6 Al at 2.864", "bader_charge_e": 1.94}, "neighbours_ang": "8 Ni at 2.481, 6 Al at 2.889", "move_off_the_site_ang": 0.0, "bader_charge_e": 0.4}}], "relaxation_volume_at_the_reference_from_the_cell's_pressure_r2SCAN_ang3": 5.0, "clean_fault_r2SCAN": {"energy_mJ_per_m2": 550, "expansion_along_the_normal_ang": 0.09, "volume_for_each_site_ang3": 11.79}, "perfect_crystal_r2SCAN": {"space_group": "Pm-3m (221)", "unstrained_cell_to_which_the_indices_refer": {"a_ang": 2.864, "b_ang": 2.864, "c_ang": 2.864, "alpha": 90.0, "beta": 90.0, "gamma": 90.0}, "bulk_modulus_at_fixed_shape_and_sites_GPa": 176}, "structures_r2SCAN": {"about": "The atoms are those nearest the guest, in Å from it, with z along the fault's normal.", "cell_ang": [[0.0, 8.1, 0.0], [-8.592, 0.0, 0.0], [-1.432, -2.842, 24.389]], "at_a_height_of_-1.08_ang": ["W 0.000 0.000 0.000", "Ni -1.470 -1.980 -0.076", "Ni 1.468 -1.982 -0.072", "Ni -0.001 1.350 2.068", "Ni 1.404 2.062 -0.063", "Ni -1.409 2.063 -0.065", "Ni -1.405 0.055 -2.083", "Ni 1.401 0.056 -2.086", "Al -1.455 -0.735 2.131", "Al 1.455 -0.737 2.132", "Al 2.870 0.049 -0.105", "Al -2.874 0.050 -0.106", "Al -0.001 -1.987 -2.093", "Al -0.002 2.084 -2.095", "Ni -0.002 -2.714 2.013", "Ni 2.850 1.311 2.037", "Ni -2.853 1.312 2.037", "Al -0.002 -3.987 -0.134", "Al 2.866 -1.973 -2.095", "Al -2.871 -1.973 -2.096", "Al 2.859 2.070 -2.093", "Al -2.864 2.070 -2.092", "Al -0.002 0.060 -4.129", "Ni -0.001 -0.737 4.116", "Al -1.432 3.350 2.090", "Al 1.430 3.351 2.090", "Ni -2.885 -2.755 2.052", "Ni 2.886 -2.757 2.053", "Al -1.438 1.298 4.077", "Al 1.437 1.299 4.077"], "at_the_reference": ["W 0.000 0.000 0.000", "Ni -1.432 -2.024 0.001", "Ni 1.431 2.024 0.003", "Ni -1.433 2.025 0.001", "Ni 1.433 -2.024 0.004", "Ni 1.435 -0.005 2.025", "Ni -1.431 -0.001 -2.028", "Ni -1.433 -0.003 2.027", "Ni 1.429 -0.002 -2.030", "Al 0.000 2.038 2.046", "Al 2.888 -0.001 -0.002", "Al -2.888 -0.001 -0.002", "Al 0.000 2.039 -2.048", "Al 0.000 -2.042 2.045", "Al 0.000 -2.040 -2.047", "Al 0.000 4.050 -0.001", "Al 2.868 2.022 2.031", "Al -2.867 2.022 2.030", "Al 2.867 2.024 -2.034", "Al 2.867 -2.025 -2.033", "Al -2.867 -2.027 2.031", "Al -2.868 2.024 -2.034", "Al -2.868 -2.025 -2.034", "Al 2.868 -2.028 2.031", "Al -0.001 0.000 -4.059", "Al 0.000 0.003 4.061"]}, "run_times": ["r²SCAN relaxation of the perfect crystal, in the DFT code (2 atoms): 16 s on 8 vCPUs (AMD EPYC).", "a search of a boundary's structures on the learned potential PET-MAD (24 atoms): 40 s on 16 vCPUs (AMD EPYC).", "r²SCAN relaxation of a fault, with single points of it and of the perfect crystal, in the DFT code (24 atoms): 543 s on 16 vCPUs (AMD EPYC).", "a search of a guest's sites and forms on the learned potential PET-MAD (144 atoms): 53 s on 16 vCPUs (AMD EPYC).", "r²SCAN runs of the wide cell without a guest, in the DFT code, 2 runs (144 atoms): 310 to 497 s each on 16 vCPUs (AMD EPYC).", "r²SCAN relaxation and single point of a guest at one site, in the DFT code, 5 runs (144 atoms): 795 to 1,829 s each on 32 vCPUs (AMD EPYC, Intel Xeon).", "PBEsol search for the perfect crystal's volume, in the DFT code (2 atoms): 5 s on 8 vCPUs (AMD EPYC).", "PBEsol single points on r²SCAN's structures, in the DFT code, 3 runs (144 atoms): 405 to 720 s each on 16 vCPUs (AMD EPYC, Intel Xeon).", "RPBE search for the perfect crystal's volume, in the DFT code (2 atoms): 7 s on 8 vCPUs (AMD EPYC).", "RPBE single points on r²SCAN's structures, in the DFT code, 3 runs (144 atoms): 456 to 750 s each on 16 vCPUs (AMD EPYC)."]}